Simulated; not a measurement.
{"reaction": "Mo((CH3)3CN)2(N(CH3)2)2 + HI → Mo((CH3)3CNH)((CH3)3CN)(N(CH3)2)2I", "what": "Addition in the gas: the H–I bond of HI adds across Mo=(CH3)3CN, with I going to Mo.", "abbreviations": {"(CH3)3CN": "tert-butylimido, bound by N"}, "about": "One reaction of two uncharged molecules in the gas. The first is a precursor for atomic layer or chemical vapour deposition, a fragment of one or the product of its earlier exchanges, and the other a co-reactant, etchant, by-product or radical that it may meet. Such reactions run where doses overlap, and are only analogues of those on a surface. The reaction was listed by rule, so the same pair may react faster in another way, and its molecules may never have been made. Each is taken as a monomer, though some, such as BH3 and many of Al's, dimerise. Formulas show which atoms are joined, and no multiple bonds.", "method": {"program": "PySCF 2.15.1, in Gaussian basis sets with density fitting. Elements beyond Kr have scalar-relativistic core potentials, and lighter ones no relativity.", "search": "The learned potential OrbMol-v2 searched each molecule's shapes, conformers and spins. It sought the path from random guesses with the bonds half made, and by drawing the free molecules together, and followed each saddle down on both sides. Isomers of one complex are taken to interconvert freely.", "structures": "The lowest few forms of each molecule and the lowest path's saddles were relaxed in ωB97X-D3(BJ), in def2-TZVP with def2-SVP on C and H. So were that path's intermediates, and the reactants' complex and the deepest one where the potential binds them by over 34 kJ/mol, in one whole spin. That functional also gave the harmonic vibrations (by finite differences), the dipoles, the Mayer bond orders and the Hirshfeld charges, whose free atoms are spherical, spin-restricted Hartree–Fock ones.", "energies": "Single points on those structures in def2-TZVPD, with no counterpoise correction. ωB97M-V is the main method, and each molecule has the spin that is lowest in it. Open shells are unrestricted, and so is a singlet saddle, pair's complex or molecule with a partly filled d shell, where ωB97X-D3(BJ) finds that lower. Those states were tested for stability only in that functional, from which the others start. The d⁰ molecules of Cr, Ru and Os were tested too, unless a doubt says otherwise, but are taken as open shells only where all four functionals prefer that by 8 kJ/mol or more, since exact exchange favours it. Other singlet molecules are restricted and untested. r²SCAN has no exact exchange, and usually puts barriers too low. Spin–orbit coupling is left out, but for the levels of free O, OH and halogen atoms, which are from separate first-order PBE0 runs in our DFT code.", "thermal_terms": "Ideal gases at 1 bar, of rigid rotors with unscaled harmonic vibrations, each in one conformer. The entropy of modes under about 100 cm⁻¹ is damped by Grimme's formula. All the methods share these terms."}, "known_errors": ["Against measurements on small molecules, ωB97M-V missed three of our five marks. Its reaction enthalpies are off by 7 kJ/mol on average (8%) in 27 cases with no transition metal, which passed, and by 20 (24%) in 14 with one, which missed. Its 16 rates of abstraction are off threefold on average, which passed. Its 12 other rates are off twentyfold, and their changes between like cases by 106%, which missed. The worst are its only two of transition metals: Ti(NMe2)4 with NH3 is ten million times too slow, for no known reason, and Fe(CO)4 with H2, which changes spin, 20,000 times too fast. Its 20 activation energies are off by 7 kJ/mol (42%), which missed. In that order CCSD(T), which lacks that Ti case, is off by 6%, 16%, elevenfold, eightfold and 21%. Four more cases have no calculated rate. Nearly all the rates are of silanes and germanes, and none is of Mo, W, Ru, Rh or Ir, nor of an exchange between centres, a silylation, an addition to an oxo or a transfer of O.", "In 47 random cases with a rate, most of them small, a separate search from other random starts gave one over ten times higher in 1 (2%), by 300,000 times, and over ten times lower in 2.", "DFT refines only the potential's lowest saddle for a stage, unless that fails. "], "molecules": {"Mo((CH3)3CN)2(N(CH3)2)2": {"spin": "singlet", "charges_e": ["Mo +0.76"], "dipole_D": 0.44, "symmetry_number": 2}, "HI": {"spin": "singlet", "reacting_bonds": ["H–I 1.61 Å, order 0.99"], "dipole_D": 0.51, "symmetry_number": 1}, "Mo((CH3)3CNH)((CH3)3CN)(N(CH3)2)2I": {"spin": "singlet", "reacting_bonds": ["Mo–I 2.89 Å, order 0.86", "H–N 1.01 Å, order 0.92"], "charges_e": ["Mo +0.76"], "dipole_D": 5.71, "symmetry_number": 1}}, "the_parted_bond_in_the_product": "H–I 2.63 Å, order 0.00", "reaction_enthalpy_at_298_K_kJ_mol": {"ωB97M-V": -92.9, "PW6B95-D3(BJ)": -99.5, "PBE0-D3(BJ)": -99.8, "r²SCAN-D4": -95.2, "range": "6.9 kJ/mol, 7% of their mean size", "signs": "agree"}, "of_which_zero_point_kJ_mol": 24.2, "reaction_entropy_at_298_K_J_mol_K": -183.2, "ωB97M-V_reaction_free_energy_at_1_bar_kJ_mol": {"100 °C": -24.9, "200 °C": -7.2, "300 °C": 10.4, "400 °C": 27.8}, "paths": [{"whole_spin": "singlet", "tries": 224, "path": "The lowest found, which DFT didn't confirm whole, so it has no rate. A lower one may exist.", "stages": [{"no_saddle_in_DFT": "The potential has one between the reactants' complex and the product. Its run crashed, or ran out of time or memory."}]}], "run_times": ["search over shapes, conformers and spins, with the learned potential OrbMol-v2, 2 runs (47 to 49 atoms): 395 to 427 s each on 16 vCPUs (AMD EPYC).", "ωB97X-D3(BJ) relaxations and vibrations, and single points in four functionals, in PySCF, 2 runs (47 to 49 atoms): 9,578 to 17,936 s each on 32 vCPUs (AMD EPYC, Intel Xeon).", "search over shapes, conformers and spins, with the learned potential OrbMol-v2 (2 atoms): 7 s on 4 vCPUs (Intel Xeon).", "ωB97X-D3(BJ) relaxations and vibrations, and single points in four functionals, in PySCF (2 atoms): 11 s on 4 vCPUs (AMD EPYC).", "search for a reaction's path, with the learned potential OrbMol-v2 (49 atoms): 5,403 s on 16 vCPUs (AMD EPYC).", "a saddle search in PySCF, with no result as it passed its time limit: 60,004 s on 32 vCPUs (AMD EPYC).", "a saddle search in PySCF, with no result as it passed its time limit: 60,004 s on 60 vCPUs (Intel Xeon).", "search for a reaction's path, with the learned potential OrbMol-v2 (49 atoms): 4,592 s on 32 vCPUs (AMD EPYC)."]}